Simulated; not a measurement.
{"property": "binding of a point defect to a dislocation", "host": "Mo", "host_structure": "bcc", "dislocation": "1/2⟨111⟩ edge dislocation", "burgers_vector": "1/2⟨111⟩, 2.71 Å long", "line": "⟨112⟩", "glide_plane": "{110}", "defect": "Hf in place of Mo", "series": ["Substitutes for Mo, and its vacancy, at the 1/2⟨111⟩ edge dislocation in Mo, by defect", "Hf in place of Mo at the dislocations of Mo, by dislocation", "Substitutional Hf at the 1/2⟨111⟩ edge dislocation in bcc elements, by host"], "definition": "The defect's energy in the perfect crystal less that at its best place found at the core, each over the same cell without it, so that a positive value means attraction. The defect is defined by the atoms added and removed, and may take any shape.", "cell": "A periodic cell of 609 atoms, 7.7 Å long along the line, has two straight dislocations of opposite sign. Each lies 24 Å from the nearest other, and the cell was strained to cancel its mean normal stresses across the line, which leaves shear stresses of up to 0.1 GPa. One dislocation takes the defect.", "method": "Plane-wave PAW DFT in our DFT code, at 0 K, with no vibrations or spin–orbit coupling. Every run has a cutoff of 330 eV (the middle of its fade, and below the program's default for many elements) and Gaussian smearing of 0.25 eV. PBEsol relaxed the structures, at its own lattice. The values in r²SCAN and RPBE are single points on those, scaled to each one's own volume. Each supercell's energy follows our DFT code's search for lower electronic states, magnetic ones included. The reference is a perfect supercell of 216 atoms with the same length along the line. Forces are under 0.02 eV/Å, with the atoms over 11 Å across the line from the defect held, on a 1×1×2 k-mesh that is shifted by a quarter step. Half-shifted meshes of 2×2×8 and 3×3×8 in the two cells, run from the same moments with no new search, change PBEsol's binding by +0.07 eV, which is added to each method's value. They also decide between places within 0.08 eV.", "search": "At the core the learned potential PET-MAD made 48 relaxations, from unlike sites and from random leaps. DFT relaxed 5 structures: the lowest of those and some sites picked for their strain or bonding. The perfect crystal was searched likewise, with 1 in DFT.", "known_errors": "This kind of calculation narrowly missed its check against measurements. r²SCAN gave 9 of 13 bindings within a factor of 1.5 (median error 18%), while H in Al, N in Fe, O in Ta and Ag in Al were 36 to 70% too weak. Differences between like cases had 13 of 16 signs right, but a median error of 53%, where 50% was allowed. That covers only the hosts Al, Fe, Ni, Cu, Ag, Ta and W. In a test with embedded-atom potentials, this cell bound a vacancy 6% more strongly in W and 2% more strongly in Fe than a cell over twice as wide. In 5 DFT repeats, a line at least half as long again changed the binding by 0.015 eV (3%) on average. In 11 random cases, a search twice as wide and from another seed changed none by over 0.03 eV (3%). On nine bindings in Al, Cu, Mo and W, eight of them in smaller cells, r²SCAN in VASP differed by 0.012 eV (2%) on average, and by at most 0.035 eV (9%). On 27 in Al, Nb and Ta it differed by 0.029 eV (4%) on average, and most for Fe, whose moments differed too: by 0.12 eV (14%) in Ta, and by 0.23 eV in Nb, where our DFT code found no binding. In 58 tests of r²SCAN, PBEsol and RPBE on small cells, these settings gave forces within 0.5% of those at 600 eV with the default cores.", "binding_energy_eV": {"PBEsol": 0.78, "r²SCAN": 0.83, "RPBE": 0.79}, "agreement": "All find attraction. They span 0.05 eV, or 6% of their mean size.", "by_place": {"about": "PBEsol's binding at each unlike place that it relaxed, on the relaxations' mesh, plus the finer meshes' change of the best place's binding. So the other rows can be 0.1 eV off.", "columns": ["x from the core's middle (Å)", "y", "the clean site's volume (% over the crystal's)", "nearest atoms", "binding (eV)"], "rows": [[0.3, 1.7, 15.5, "14 Mo at 2.76–3.36 Å", 0.78], [-0.7, 1.7, 15.0, "14 Mo at 2.76–3.36 Å", 0.76], [-4.7, -13.9, 0.0, "14 Mo at 2.75–3.16 Å", 0.0, "between the dislocations"], [-0.2, -2.9, -4.9, "14 Mo at 2.63–3.11 Å", -0.36], [-1.7, -0.5, -2.7, "10 Mo at 2.52–3.10 Å", -0.42]]}, "structures_in_PBEsol": {"about": "Of the main states. Atoms are given in Å from the guest, with z along the line, and at the core y normal to {110}. The crystal's nearest neighbours are 2.71 Å apart. A Löwdin charge depends on its basis, and suits only a comparison of the two places.", "clean_core": {"atoms_unlike_the_crystal's_by_common_neighbour_analysis_in_7.67_ang_of_line": {"other": 12}}, "at_the_core": {"ang_from_the_core's_middle": 1.7, "side": "away from the extra half-plane (stretched)", "clean_site's_Voronoi_volume_percent_over_the_crystal's": 15.5, "nearest_atoms": "14 Mo at 2.76–3.36 Å", "ang_off_its_site": 0.12, "host_atoms_that_moved_over_0.3_bonds": 0, "Lowdin_charge_e": -0.04, "moment_added_to_the_cell_muB": 0.0, "atoms": ["Hf 0.00 0.00 0.00", "Mo 1.00 2.22 -1.31", "Mo -1.02 2.22 1.31", "Mo 0.35 -2.41 1.32", "Mo -0.43 -2.41 -1.32", "Mo 1.21 0.06 2.65", "Mo -1.22 0.06 -2.65", "Mo 3.21 0.16 0.04", "Mo 1.97 2.20 1.29", "Mo -1.99 2.20 -1.29", "Mo -3.23 0.15 -0.05", "Mo 2.01 -2.23 -1.23", "Mo -2.08 -2.24 1.22", "Mo 2.21 0.12 -2.52", "Mo -2.22 0.11 2.51", "Mo 2.82 -2.15 1.31", "Mo -2.89 -2.17 -1.32"]}, "in_the_perfect_crystal": {"nearest_atoms": "14 Mo at 2.75–3.14 Å", "ang_off_its_site": 0.0, "host_atoms_that_moved_over_0.3_bonds": 0, "Lowdin_charge_e": -0.17, "moment_added_to_the_cell_muB": 0.0, "atoms": ["Hf 0.00 0.00 0.00", "Mo 0.93 0.00 2.59", "Mo -0.93 0.00 -2.59", "Mo -0.92 2.25 1.30", "Mo 0.92 -2.25 -1.30", "Mo 0.92 2.25 -1.30", "Mo -0.92 -2.25 1.30", "Mo 2.76 0.00 0.00", "Mo -2.76 0.00 0.00", "Mo 1.82 2.22 1.28", "Mo 1.82 -2.22 1.28", "Mo -1.82 2.22 -1.28", "Mo -1.82 -2.22 -1.28", "Mo -1.81 0.00 2.57", "Mo 1.81 0.00 -2.57"]}}, "run_times": ["PBEsol relaxation of the host alone in the dipole's cell, with a search for lower electronic states, in our DFT code (609 atoms): 185 s on one H200.", "a search of a defect's sites and shapes, with the learned potential PET-MAD, 2 runs (216 to 609 atoms): 93 to 110 s each on 16 vCPUs (AMD EPYC, Intel Xeon).", "PBEsol relaxation of the defect in the dipole's cell, with a search for lower electronic states, in our DFT code, 4 runs (609 atoms): 159 to 181 s each on one H200.", "PBEsol relaxation of the defect in the dipole's cell, with a search for lower electronic states, in our DFT code (609 atoms): 193 s on one H100.", "PBEsol single point of the host alone in the dipole's cell, on a finer mesh, in our DFT code (609 atoms): 98 s on one H100.", "PBEsol single point of the defect in the dipole's cell, on a finer mesh, in our DFT code, 2 runs (609 atoms): 90 to 95 s each on one H200.", "r²SCAN single point of the defect in the dipole's cell, with a search for lower electronic states, in our DFT code (609 atoms): 333 s on one H200.", "r²SCAN single point of the host alone in the dipole's cell, with a search for lower electronic states, in our DFT code (609 atoms): 339 s on one H100.", "RPBE single point of the defect in the dipole's cell, with a search for lower electronic states, in our DFT code (609 atoms): 143 s on one H200.", "RPBE single point of the host alone in the dipole's cell, with a search for lower electronic states, in our DFT code (609 atoms): 151 s on one H200.", "PBEsol relaxation of the host alone in the perfect supercell, with a search for lower electronic states, in our DFT code (216 atoms): 730 s on 16 vCPUs (AMD EPYC).", "PBEsol relaxation of the defect in the perfect supercell, with a search for lower electronic states, in our DFT code (216 atoms): 1,365 s on 16 vCPUs (AMD EPYC).", "PBEsol single point of the host alone in the perfect supercell, on a finer mesh, in our DFT code (216 atoms): 25 s on one H200.", "PBEsol single point of the defect in the perfect supercell, on a finer mesh, in our DFT code (216 atoms): 27 s on one H200.", "r²SCAN single point of the defect in the perfect supercell, with a search for lower electronic states, in our DFT code (216 atoms): 2,169 s on 16 vCPUs (AMD EPYC).", "r²SCAN single point of the host alone in the perfect supercell, with a search for lower electronic states, in our DFT code (216 atoms): 1,361 s on 16 vCPUs (AMD EPYC).", "RPBE single point of the defect in the perfect supercell, with a search for lower electronic states, in our DFT code (216 atoms): 991 s on 16 vCPUs (Intel Xeon).", "RPBE single point of the host alone in the perfect supercell, with a search for lower electronic states, in our DFT code (216 atoms): 723 s on 16 vCPUs (AMD EPYC)."]}